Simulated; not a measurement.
{"formula": "Mg2Pt2Al", "space_group": "Immm", "property": "orbital make-up of the electronic states", "method": {"name": "r²SCAN, with Löwdin's projections of the states", "program": "our DFT code", "known_error": "In our tests on 61 crystals, our DFT code and VASP agreed within 0.05 eV on a centre and 1 point on a share nine times in ten, but another choice of orbitals often changes a share by 10 to 60% of itself, and typically moves a centre by 0.1 eV, or by 0.3 for an early metal's d and 0.7 for a metal's p."}, "notes": ["Our DFT code projects the states on free atoms' orbitals, made orthogonal by Löwdin's method, and our own script averages over energy, so counts and shares are approximate.", "A shell's centre is the mean energy of the middle 80% of its filled states, over all its element's atoms, and its marks are the means around their 10% and 90% points. Its count includes its share of the bonds, so a formally empty shell has one too.", "Energies are from the Fermi level, and states are counted down to −12 eV, or −17 for Al 3p. A shell may have gaps between its marks, so its centre is a mean and needn't be a level. Weight in a distant band can pull a mark far out, and the centre too.", "Densities of states are of both spins, and are converged to about 5%, except beside narrow peaks and in dips. Those at the Fermi level are averaged over about 0.1 eV, so beside a steep edge they take in its tail.", "These states are calculated without spin–orbit coupling, which would split Pt 5d."], "caution": "Some of these results are doubtful; see the notes after them.", "values": {"filled_shells": {"Pt 5d": {"electrons_per_atom": 9.3, "centre_eV": -3.85, "lower_mark_eV": -5.5, "upper_mark_eV": -2.3}, "Al 3p": {"electrons_per_atom": 2.6, "centre_eV": -3.9, "lower_mark_eV": -6.7, "upper_mark_eV": -0.6}}, "states_at_the_fermi_level_per_eV_per_atom": 0.29, "mean_states_per_eV_per_atom_in_ranges_from_the_fermi_level": {"−1.5 to 0 eV": 0.29, "−0.3 to 0 eV": 0.29, "0 to 0.3 eV": 0.3, "0 to 1.5 eV": 0.3}, "shares_at_the_fermi_level_percent": {"Al 3p": 29, "Pt 5d": 21, "the rest": 50}, "states_at_the_fermi_level_per_eV_per_atom_of_its_element": {"Pt 5d": 0.15, "Al 3p": 0.43}}, "structure": {"cell": {"a": 4.016, "b": 5.52, "c": 7.781}, "sites": [["Mg", "4i", 0, 0, 0.306], ["Pt", "4g", 0, 0.2592, 0], ["Al", "2b", 0, 0.5, 0.5]], "relaxed_in": "r²SCAN", "starting_structure": "a guess, made by putting other elements into a known structure and scaling its cell"}, "ground_state": {"method": "r²SCAN", "program": "our DFT code", "energy_above_hull_meV_per_atom": 14, "magnetic_order": "none"}, "notes_on_the_results": {"notes": ["Within 1.5 eV of the Fermi level the density of states, per eV and atom and averaged over about 0.1 eV, is highest (0.33) at +0.70 eV. Within 1.5 eV of the Fermi level it is lowest (0.27) at +0.40 eV.", "The rest of the states lies in shells that aren't named, such as most elements' outer s, or in no orbital, as between the atoms. At the Fermi level it is so large that the named shells are a poor description. Most metals' empty p shells aren't projected on, so their neighbours' counts and shares take in part of that weight."]}, "run_times": {"this_property": ["Our DFT code, r²SCAN single point with density of states (5 atoms, 11×11×11 k-mesh, 20×20×20 k-mesh for the density of states): 26 s on 16 vCPUs (Intel Xeon)."]}}